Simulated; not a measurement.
{"series": "Adsorption of the hydrides of C, N, O and F on Si(100)-(2×1), with one H on each dimer atom", "what_changes": "the element", "about": "These values are gathered from the members' own records, and the series may have further members that aren't given here. A pair of members is compared in the methods that have both. The methods disagree on it if two put it in opposite orders, each by more than any stated margin, and it's otherwise too close to tell if one is within that margin. Signs are counted likewise. A percentage is null where the mean size is within the margin. Agreement between methods doesn't show that they're right.", "quantities": [{"quantity": "adsorption energy, in eV", "methods_and_checks": ["Plane-wave PAW DFT, with one adsorbate in a periodic slab's cell. A learned potential proposed the poses, r²SCAN+rVV10 relaxed the best, and the other functionals took its lowest structure, which they relaxed again on metals and left as it was elsewhere, so another form may be lower in them. Each value is for the lowest structure found in which the adsorbate stays whole, counted from the clean slab and the free adsorbate, and is negative for binding. A member that reacted in every start, or in effect in its lowest structure, is missing. Reactions weren't searched for and no barrier was calculated, so a member with no remark on a lower product may be only metastable too. Members can also differ in their cell, as each one's coverage shows, and unlike surfaces in their slab's thickness and in how fully they're ended."], "members": [{"member": "CH4", "note": "0.8 per nm²; no bond to the surface; its class is unchecked against measurements", "r²SCAN+rVV10": -0.12, "rev-vdW-DF2": -0.12, "RPBE-D3": -0.13, "HSE06-D3": -0.16, "ωB97M-V": -0.16}, {"member": "NH3", "note": "0.8 per nm²; no bond to the surface; its class is unchecked against measurements", "r²SCAN+rVV10": -0.26, "rev-vdW-DF2": -0.24, "RPBE-D3": -0.22, "HSE06-D3": -0.27, "ωB97M-V": -0.31}, {"member": "H2O", "note": "0.8 per nm²; no bond to the surface; its class is unchecked against measurements", "r²SCAN+rVV10": -0.25, "rev-vdW-DF2": -0.21, "RPBE-D3": -0.18, "HSE06-D3": -0.23, "ωB97M-V": -0.26}, {"member": "HF", "note": "0.8 per nm²; no bond to the surface; its class is unchecked against measurements", "r²SCAN+rVV10": -0.23, "rev-vdW-DF2": -0.19, "RPBE-D3": -0.15, "HSE06-D3": -0.18, "ωB97M-V": -0.21}], "agreement": {"margin": 0.05, "all methods": {"on_each_member's_sign": {"agree": 4, "disagree": 0}, "on_each_pair's_order": {"agree": 1, "disagree": 0, "too_close_to_tell": 5}}, "rev-vdW-DF2 against r²SCAN+rVV10": {"on_each_member's_sign": {"agree": 4, "disagree": 0}, "on_each_pair's_order": {"agree": 3, "disagree": 0, "too_close_to_tell": 3}, "mean_difference": 0.025, "mean_absolute_difference_as_percent_of_the_mean_size": 11.6, "mean_absolute_difference_in_changes_between_members_as_percent_of_their_mean_size": 31.8}, "RPBE-D3 against r²SCAN+rVV10": {"on_each_member's_sign": {"agree": 4, "disagree": 0}, "on_each_pair's_order": {"agree": 1, "disagree": 0, "too_close_to_tell": 5}, "mean_difference": 0.045, "mean_absolute_difference_as_percent_of_the_mean_size": 23.3, "mean_absolute_difference_in_changes_between_members_as_percent_of_their_mean_size": 68.2}, "HSE06-D3 against r²SCAN+rVV10": {"on_each_member's_sign": {"agree": 4, "disagree": 0}, "on_each_pair's_order": {"agree": 2, "disagree": 0, "too_close_to_tell": 4}, "mean_difference": 0.005, "mean_absolute_difference_as_percent_of_the_mean_size": 14.0, "mean_absolute_difference_in_changes_between_members_as_percent_of_their_mean_size": 68.2}, "ωB97M-V against r²SCAN+rVV10": {"on_each_member's_sign": {"agree": 4, "disagree": 0}, "on_each_pair's_order": {"agree": 2, "disagree": 0, "too_close_to_tell": 4}, "mean_difference": -0.02, "mean_absolute_difference_as_percent_of_the_mean_size": 14.0, "mean_absolute_difference_in_changes_between_members_as_percent_of_their_mean_size": 54.5}}}]}